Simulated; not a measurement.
{"material": "P-3m1 Co₂AlSi₂(0001) on Fd-3m Si(111)", "family": "metals on semiconductors and insulators", "design": {"substrate": "Si", "film": "Co2AlSi2", "fit": 1}, "method": "One abrupt interface between two stoichiometric slabs in vacuum, at 0 K, with the film strained to the substrate. Indices are on the axes of each space group's standard setting. Each crystal was relaxed beforehand in r²SCAN+rVV10 in VASP. The learned potential PET-MAD ranked its faces and endings, and with D3 chose the arrangement, and but for magnetic metals and some other magnets set the film's thinning and inner displacements and each slab's far face, which DFT holds as they are. r²SCAN+rVV10 in our DFT code (PAW, 480 eV, dipole correction) relaxed up to 6 Å on each side of the interface, and the same atoms of each slab alone, for up to three pairs of endings. The values are those of the pair with the highest work of separation less the cost of its two cuts, which is the potential's less what the bare slabs gain in DFT. A bare slab of diamond, Si, Ge or SiC is then run again, as a single point, from parallel spins on its atoms that lack a fourth neighbour. If that lowers it by over 0.02 J/m², the joined cell is run from the same start. A cell that spin lowers by over 0.005 J/m², and leaves with a force of over 0.3 eV/Å, is relaxed again with it, and each cell's lowest state counts. That is done for the first pair of endings, and for any other that trails it by less than the first's bare slabs gain plus 0.15 J/m², and their ranking then counts each joined cell's gain too. Band edges are those of the unstrained bulk crystals in HSE06, plus any spin–orbit shift, lined up by the atoms' potentials in each slab's middle, and followed to the interface along any field there.", "check_against_measurements": {"summary": "The barriers were compared with published measurements on 249 pairs, whatever face was measured and with a pair's two barriers related by its measured gap, and were 0.45 eV off for electrons and 0.53 for holes (root mean square), with the largest misses on wide gaps. Their differences between two substrates under one metal beat predicting none, though for electrons only narrowly without the gaps of over 5 eV, but those between two metals on one substrate didn't: they were 0.44 eV off against 0.38, though 70% of those measured at 0.2 eV or more had the right sign. The works were compared with those of 62 pairs, mostly from liquid drops on ceramics or glass and then raised by 28% (the median by which the solid metals' calculated surface energies exceed their liquids' measured surface tensions), and were 0.76 J/m² too high on average, most of all on nitrides, SiC and diamond, and their differences were worse than predicting none (1.04 against 0.54 J/m²). The dipole is unchecked. Where two metals' barriers were calculated to differ by 0.65 eV or more, the measured difference was typically a third of that, so a ranking of metals is the calculation's, and may not hold in real contacts. The 25 electron barriers that were calculated at 0.6 eV or less, with 1.5 eV or more for holes, were 0.5 eV too low on average. About a fifth of the library was added after this comparison: most of its magnets, ordered alloys and semimetals, every crystal of over 24 atoms, and those with Pr, Nd or a noble gas. Eleven electron barriers with those metals, seven of them Cr's, were then 0.77 eV off, or 0.43 without Cr on BN, which was 2.2 eV too low. Three more were stopped unfinished.", "properties": {"electron barrier": {"bar": "missed, with an error in a change of substrate of 0.63 eV, against a bar of 0.40 and 1.31 for predicting no change", "least_change_taken_as_resolved": "0.65 eV"}, "hole barrier": {"bar": "missed, with an error in a change of substrate of 0.80 eV, against a bar of 0.40 and 1.71 for predicting no change", "least_change_taken_as_resolved": "0.8 eV"}}, "failed": {"a barrier's change between two metals on one substrate": "an error of 0.44 eV, against a bar of 0.40 and 0.38 for predicting no change", "work of separation": "an error in a change of 1.04 J/m², against a bar of 0.45 and 0.54 for predicting no change"}}, "known_limit": "Against measurements of liquid metals on crystals with a gap, this method's works of separation did worse than predicting no change. They are those of ideal, clean faces, and can be many times the measured ones, above all on diamond, SiC and nitrides. Our DFT code often warns that a k-mesh, which is shifted off Γ, lacks the crystal's symmetry. For 107 bulk crystals with that warning, the HSE06 gaps were within 0.1 eV of VASP's. Its effect on the slabs is untested.", "warnings": ["Nothing tests how far the two crystals would react in time, or whether this interface could be grown. Other faces, endings or oxygen contents can give very different values."], "caution": "Some of these results are doubtful; see the notes after them.", "substrate": {"formula": "Si", "space_group": "Fd-3m", "lattice_lengths_A": [5.431, 5.431, 5.431], "face": "(111)", "cells_in_the_ending": 1, "outer_planes_before_relaxing": "Si, Si at 0.8 Å", "hse06_gap_eV": 1.12, "r2scan_rvv10_gap_without_spin_orbit_coupling_eV": 0.72, "spin_orbit_coupling_included": false, "bare_ionisation_energy_eV": 5.18, "bare_electron_affinity_eV": 4.06}, "film": {"formula": "Co2AlSi2", "space_group": "P-3m1", "lattice_lengths_A": [3.884, 3.884, 4.58], "face": "(0001)", "cells_in_the_ending": 1, "outer_planes_before_relaxing": "Si, Co at 0.9 Å, Al at 1.6 Å, Co at 2.3 Å", "on_the_relaxed_bare_face": "each element's outermost atom lies at a depth of 0.0 Å for Si, 0.8 Å for Co and 1.5 Å for Al", "note": "The lattice lengths are the unstrained crystal's, and the bare levels the strained film's.", "bare_work_function_eV": 5.05}, "fit": "1 cell of Co₂AlSi₂(0001) on 1 of Si(111), with [2-1-10] along [10-1], in 12.8 Å² and 32 atoms; the film is strained by −1.1% and −1.1% in the plane and +0.8% along its normal", "values": {"electron_barrier_eV": 0.29, "hole_barrier_eV": 0.82, "work_of_separation_J_per_m2": 2.65, "shortest_distance_across_A": 2.28, "interface_dipole_eV": 0.7}, "standard_errors": {}, "definitions": {"electron_barrier_eV": "The substrate's conduction edge less the Fermi level.", "hole_barrier_eV": "The Fermi level less the substrate's valence edge.", "work_of_separation_J_per_m2": "The energy to part the interface into two relaxed slabs, with the film still strained.", "shortest_distance_across_A": "The shortest distance between an atom of the substrate and one of the film.", "interface_dipole_eV": "How far joining raises the film's levels against the substrate's, from where a common vacuum level puts them."}, "search": ["the learned potential PET-MAD, with D3's dispersion, relaxed 32 placings, and has a work of separation of 3.08 J/m² for this one", "Si ends, before relaxing and in one cell of its face, in Si, Si at 0.8 Å", "Co₂AlSi₂ ends, before relaxing and in one cell of its face, in Si, Co at 0.9 Å, Al at 1.6 Å, Co at 2.3 Å", "the far face of Si, away from the interface, is capped with hydrogen, which the count of atoms includes"], "other_endings": [], "bonding": "shortest distance across 2.28 Å (Co–Si, the film's atom first); contacts within 1.17 times their covalent radii and 0.7 Å of both atoms' shortest: Co–Si 7.8 per nm² at 2.28 Å, Si–Si 7.8 per nm² at 2.59 Å", "structure": {"cell_A": [[3.84, 0.0, 0.0], [-1.92, 3.326, 0.0], [0.0, 0.0, 51.2]], "symbols": "Si Si Si Si Si Si Si Si Si Si Si Si Si Si Si Si H Si Co Al Co Si Si Co Al Co Si Si Co Al Co Si", "substrate_atoms": 17, "positions_from_the_learned_potential_A": [[0.01, 0.0, 8.01], [1.93, 1.11, 8.76], [1.93, 1.11, 11.11], [0.01, 2.22, 11.89], [-0.0, 2.22, 14.24], [0.0, 0.0, 15.02], [0.0, 0.0, 17.37], [1.92, 1.11, 18.16], [1.92, 1.11, 20.51], [0.0, 2.22, 21.29], [0.0, 2.22, 23.64], [0.0, 0.0, 24.43], [3.83, 0.0, 26.78], [1.91, 1.11, 27.54], [1.91, 1.07, 29.89], [-0.01, 2.2, 30.81], [0.01, 0.01, 6.51], [-0.03, 2.31, 44.69], [1.89, 1.2, 43.94], [-0.03, 0.09, 43.25], [-0.03, 2.31, 42.38], [1.89, 1.2, 41.58], [-0.03, 2.3, 40.15], [1.89, 1.19, 39.31], [-0.03, 0.09, 38.56], [-0.03, 2.3, 37.8], [1.89, 1.2, 36.98], [-0.03, 2.3, 35.56], [1.89, 1.19, 34.72], [-0.03, 0.08, 34.02], [-0.03, 2.3, 33.1], [1.89, 1.2, 32.47]], "relaxed_positions_A": [[0.01, 0.0, 8.01], [1.93, 1.11, 8.76], [1.93, 1.11, 11.11], [0.01, 2.22, 11.89], [0.0, 2.22, 14.24], [0.0, 0.0, 15.02], [0.0, 0.0, 17.37], [1.92, 1.11, 18.16], [1.92, 1.11, 20.51], [0.0, 2.22, 21.29], [0.0, 2.22, 23.64], [0.0, 0.0, 24.43], [3.83, 0.01, 26.78], [1.9, 1.12, 27.54], [1.9, 1.08, 29.9], [-0.02, 2.21, 30.84], [0.01, 0.01, 6.51], [-0.02, 2.3, 44.72], [1.9, 1.19, 43.98], [-0.02, 0.08, 43.29], [-0.02, 2.3, 42.42], [1.9, 1.19, 41.62], [-0.02, 2.3, 40.19], [1.9, 1.19, 39.35], [-0.02, 0.08, 38.59], [-0.02, 2.3, 37.84], [1.9, 1.19, 37.0], [-0.03, 2.3, 35.6], [1.9, 1.19, 34.73], [-0.02, 0.08, 34.03], [-0.02, 2.3, 33.12], [1.9, 1.19, 32.48]], "largest_force_eV_per_A": 0.039}, "spins_of_the_dangling_bonds": ["from a start with parallel spins, and in our DFT code's spheres, the one atom with a dangling bond on Si's joining face keeps 0.25 µB when it's bare, and next to none in the joined cell", "spin on the dangling bonds of its joining face lowers Si's bare slab by 0.20 J/m², once it's relaxed again", "starting the dangling bonds with spin lowers the joined cell by next to nothing"], "notes_on_the_results": {"warnings": ["Alone, the slab of Si isn't fully reconstructed, and only its spins keep states out of the depths of its gap. Its bare levels, the dipole and the work may therefore be far from a real surface's, and so may the line-up where the crystals hardly bond.", "The dangling bonds' spins were started only in the collinear ways that the method names, on structures that were found without them. r²SCAN often favours magnetism too much, and the real face may have none."]}, "run_times": ["structure search with the learned potential PET-MAD and D3 (32 atoms): 128 s on 16 vCPUs (AMD EPYC).", "r²SCAN+rVV10 potentials and edges of a bulk crystal in our DFT code (2 atoms): 5 s on 16 vCPUs (Intel Xeon).", "HSE06 band edges of a bulk crystal in our DFT code (2 atoms): 6 s on 16 vCPUs (Intel Xeon).", "r²SCAN+rVV10 relaxation of a slab in our DFT code, 3 runs (15 to 32 atoms): 19 to 70 s each on 16 vCPUs (AMD EPYC, Intel Xeon).", "r²SCAN+rVV10 single point of a slab in our DFT code, 3 runs (15 to 32 atoms): 17 to 44 s each on 16 vCPUs (AMD EPYC, Intel Xeon).", "r²SCAN+rVV10 single point of a slab, from further starts of its spins, in our DFT code, 3 runs (17 to 32 atoms): 38 to 175 s each on 16 vCPUs (Intel Xeon).", "r²SCAN+rVV10 relaxation of a slab, from further starts of its spins, in our DFT code (17 atoms): 38 s on 16 vCPUs (AMD EPYC).", "HSE06 band edges of Si, at listed points and over the zone, in our DFT code (2 atoms): 7 s on 16 vCPUs (AMD EPYC)."]}